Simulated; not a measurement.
{"formula": "Gd4NS3Cl3", "space_group": "P6_3mc", "property": "orbital make-up of the electronic states", "method": {"name": "r²SCAN, with Löwdin's projections of the states", "program": "our DFT code", "known_error": "In our tests on 61 crystals, our DFT code and VASP agreed within 0.05 eV on a centre and 1 point on a share nine times in ten, but another choice of orbitals often changes a share by 10 to 60% of itself, and typically moves a centre by 0.1 eV, or by 0.3 for an early metal's d and 0.7 for a metal's p."}, "notes": ["Our DFT code projects the states on free atoms' orbitals, made orthogonal by Löwdin's method, and our own script averages over energy, so counts and shares are approximate.", "A shell's centre is the mean energy of the middle 80% of its filled states, over all its element's atoms, and its marks are the means around their 10% and 90% points. Its count includes its share of the bonds, so a formally empty shell has one too.", "What a shell has below the lowest energy that is counted, as in the 2s bands of N, O and F, is left out, so its count can be short.", "r²SCAN puts Gd's filled 4f states about 3 eV too high, and its empty ones too low.", "Energies are from the valence-band top, and states are counted down to −12 eV. A shell may have gaps between its marks, so its centre is a mean and needn't be a level. Weight in a distant band can pull a mark far out, and the centre too.", "The shares of the highest filled and the lowest empty state are means over any states that are degenerate with them. Those within 0.3 eV can differ, since a flatter band nearby can outweigh that state.", "The rest of the states lies in shells that aren't named, such as most elements' outer s, or in no orbital, as between the atoms. Most metals' empty p shells aren't projected on, so their neighbours' counts and shares take in part of that weight.", "The d shell of Gd is wide enough to take in part of the neighbours' states, so its weight in the filled states can be too high.", "These states are calculated without spin–orbit coupling, which would split Gd 4f.", "The remaining notes are on the crystal's structure and ground state.", "The gap in r²SCAN is typically 20 to 30% too narrow, by our tests.", "r²SCAN can choose the wrong magnetic order, or give one to a crystal that really has none."], "caution": "The crystal's structure or ground state is in some doubt; see the notes after the results.", "values": {"filled_shells": {"Gd 5d": {"electrons_per_atom": 1.6, "centre_eV": -2.97, "lower_mark_eV": -10.0, "upper_mark_eV": -0.6}, "Gd 4f": {"electrons_per_atom": 7.1, "centre_eV": -3.85, "lower_mark_eV": -4.0, "upper_mark_eV": -3.6}, "N 2p": {"electrons_per_atom": 4.0, "centre_eV": -1.21, "lower_mark_eV": -3.0, "upper_mark_eV": -0.2}, "S 3p": {"electrons_per_atom": 4.7, "centre_eV": -1.46, "lower_mark_eV": -3.3, "upper_mark_eV": -0.3}, "Cl 3p": {"electrons_per_atom": 5.4, "centre_eV": -3.48, "lower_mark_eV": -4.3, "upper_mark_eV": -1.8}}, "shares_within_0.3_eV_of_the_valence_band_top_percent": {"S 3p": 52, "N 2p": 25, "Gd 5d": 12, "Gd 4f": 4, "Cl 3p": 4, "the rest": 3}, "shares_within_0.3_eV_of_the_conduction_band_bottom_percent": {"Gd 4f": 94, "Gd 5d": 4, "the rest": 1}, "shares_of_the_highest_filled_state_percent": {"S 3p": 72, "N 2p": 10, "Gd 5d": 7, "Cl 3p": 3, "Gd 4f": 3, "the rest": 4}, "shares_of_the_lowest_empty_state_percent": {"Gd 4f": 86, "Gd 5d": 11, "the rest": 2}}, "structure": {"cell": {"a": 9.133, "c": 6.701}, "sites": [["Gd", "2b", "1/3", "2/3", 0], ["Gd", "6c", 0.2029, 0.7971, 0.4617], ["N", "2b", "1/3", "2/3", 0.3421], ["S", "6c", 0.4667, 0.5333, 0.7435], ["Cl", "6c", 0.1293, 0.8707, 0.0755]], "relaxed_in": "r²SCAN", "starting_structure": "a guess, made by putting other elements into another crystal's structure, and relaxing or resizing it with learned potentials"}, "ground_state": {"method": "r²SCAN", "program": "our DFT code", "energy_above_hull_meV_per_atom": 0, "magnetic_order": "antiferromagnetic", "kind_of_order_is_decided_in_this_method": false}, "notes_on_the_results": {"notes": ["The remaining notes are on the crystal's structure and ground state.", "The magnetic order is undecided, since the lowest states are too close to rank with confidence.", "The gap depends on the order: in r²SCAN and on the same k-points, another state, with a net moment of 7.0 μB per formula unit, has a gap that is 0.05 eV narrower."]}, "run_times": {"this_property": ["Our DFT code, r²SCAN single point with density of states (22 atoms, 4×4×4 k-mesh, 441-point k-mesh for the density of states, spin-polarised): 13 min on 16 vCPUs (Intel Xeon)."]}}